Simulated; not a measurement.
{"material": "P4/mbm Nb₃Si₂(110) on I-42d AgGaS₂(101)", "family": "metals on semiconductors and insulators", "design": {"substrate": "AgGaS2", "film": "Nb3Si2", "fit": 1}, "method": "One abrupt interface between two stoichiometric slabs in vacuum, at 0 K, with the film strained to the substrate. Indices are on the axes of each space group's standard setting. Each crystal was relaxed beforehand in r²SCAN+rVV10 in VASP. The learned potential PET-MAD ranked its faces and endings, and with D3 chose the arrangement, and but for magnetic metals and some other magnets set the film's thinning and inner displacements and each slab's far face, which DFT holds as they are. r²SCAN+rVV10 in our DFT code (PAW, 480 eV, dipole correction) relaxed up to 6 Å on each side of the interface, and the same atoms of each slab alone, for up to three pairs of endings. The values are those of the pair with the highest work of separation less the cost of its two cuts, which is the potential's less what the bare slabs gain in DFT. Band edges are those of the unstrained bulk crystals in HSE06, plus any spin–orbit shift from r²SCAN in VASP, lined up by the atoms' potentials in each slab's middle, and followed to the interface along any field there.", "check_against_measurements": {"summary": "The barriers were compared with published measurements on 249 pairs, whatever face was measured and with a pair's two barriers related by its measured gap, and were 0.45 eV off for electrons and 0.53 for holes (root mean square), with the largest misses on wide gaps. Their differences between two substrates under one metal beat predicting none, though for electrons only narrowly without the gaps of over 5 eV, but those between two metals on one substrate didn't: they were 0.44 eV off against 0.38, though 70% of those measured at 0.2 eV or more had the right sign. The works were compared with those of 62 pairs, mostly from liquid drops on ceramics or glass and then raised by 28% (the median by which the solid metals' calculated surface energies exceed their liquids' measured surface tensions), and were 0.76 J/m² too high on average, most of all on nitrides, SiC and diamond, and their differences were worse than predicting none (1.04 against 0.54 J/m²). The dipole is unchecked. Where two metals' barriers were calculated to differ by 0.65 eV or more, the measured difference was typically a third of that, so a ranking of metals is the calculation's, and may not hold in real contacts. The 25 electron barriers that were calculated at 0.6 eV or less, with 1.5 eV or more for holes, were 0.5 eV too low on average. About a fifth of the library was added after this comparison: most of its magnets, ordered alloys and semimetals, every crystal of over 24 atoms, and those with Pr, Nd or a noble gas. Eleven electron barriers with those metals, seven of them Cr's, were then 0.77 eV off, or 0.43 without Cr on BN, which was 2.2 eV too low. Three more were stopped unfinished.", "properties": {"electron barrier": {"bar": "missed, with an error in a change of substrate of 0.63 eV, against a bar of 0.40 and 1.31 for predicting no change", "least_change_taken_as_resolved": "0.65 eV"}, "hole barrier": {"bar": "missed, with an error in a change of substrate of 0.80 eV, against a bar of 0.40 and 1.71 for predicting no change", "least_change_taken_as_resolved": "0.8 eV"}}, "failed": {"a barrier's change between two metals on one substrate": "an error of 0.44 eV, against a bar of 0.40 and 0.38 for predicting no change", "work of separation": "an error in a change of 1.04 J/m², against a bar of 0.45 and 0.54 for predicting no change"}}, "known_limit": "Against measurements of liquid metals on crystals with a gap, this method's works of separation did worse than predicting no change. They are those of ideal, clean faces, and can be many times the measured ones, above all on diamond, SiC and nitrides. Our DFT code often warns that a k-mesh, which is shifted off Γ, lacks the crystal's symmetry. For 107 bulk crystals with that warning, the HSE06 gaps were within 0.1 eV of VASP's. Its effect on the slabs is untested.", "warnings": ["Nothing tests how far the two crystals would react in time, or whether this interface could be grown. Other faces, endings or oxygen contents can give very different values."], "caution": "Some of these results are doubtful; see the notes after them.", "substrate": {"formula": "AgGaS2", "space_group": "I-42d", "lattice_lengths_A": [5.735, 5.735, 10.313], "face": "(101)", "cells_in_the_ending": 1, "outer_planes_before_relaxing": "S, Ga at 0.4 Å, S at 1.1 Å, Ga at 1.7 Å", "on_the_relaxed_bare_face": "each element's outermost atom lies at a depth of 0.0 Å for S, 1.0 Å for Ga and 2.8 Å for Ag", "hse06_gap_eV": 2.27, "r2scan_rvv10_gap_without_spin_orbit_coupling_eV": 1.56, "spin_orbit_coupling_included": true, "bare_ionisation_energy_eV": 6.56, "bare_electron_affinity_eV": 4.29}, "film": {"formula": "Nb3Si2", "space_group": "P4/mbm", "lattice_lengths_A": [6.72, 6.72, 3.497], "face": "(110)", "cells_in_the_ending": 1, "outer_planes_before_relaxing": "Si, Nb at 0.4 Å, Nb₂ at 1.2 Å, Nb at 1.9 Å", "on_the_relaxed_bare_face": "each element's outermost atom lies at a depth of 0.0 Å for Si and 0.6 Å for Nb", "note": "The lattice lengths are the unstrained crystal's, and the bare levels the strained film's.", "bare_work_function_eV": 4.59}, "fit": "3 cells of Nb₃Si₂(110) on 3 of AgGaS₂(101), with [1-1-1] along [1-3-1], in 101.5 Å² and 210 atoms; the film is strained by +3.0% and −1.2% in the plane and −0.4% along its normal", "values": {"electron_barrier_eV": 0.86, "hole_barrier_eV": 1.41, "work_of_separation_J_per_m2": 2.48, "shortest_distance_across_A": 2.16, "interface_dipole_eV": -0.57}, "standard_errors": {}, "definitions": {"electron_barrier_eV": "The substrate's conduction edge less the Fermi level.", "hole_barrier_eV": "The Fermi level less the substrate's valence edge.", "work_of_separation_J_per_m2": "The energy to part the interface into two relaxed slabs, with the film still strained.", "shortest_distance_across_A": "The shortest distance between an atom of the substrate and one of the film.", "interface_dipole_eV": "How far joining raises the film's levels against the substrate's, from where a common vacuum level puts them."}, "search": ["the learned potential PET-MAD, with D3's dispersion, relaxed 128 placings of 6 pairs of endings, and has a work of separation of 2.61 J/m² for this one", "AgGaS₂ ends, before relaxing and in one cell of its face, in S, Ga at 0.4 Å, S at 1.1 Å, Ga at 1.7 Å", "Nb₃Si₂ ends, before relaxing and in one cell of its face, in Si, Nb at 0.4 Å, Nb₂ at 1.2 Å, Nb at 1.9 Å"], "other_endings": ["in the same DFT with AgGaS₂ ending in Ag, S at 0.6 Å, Ag at 1.3 Å, S at 2.1 Å, which ranks 0.18 J/m² behind: electron barrier 0.60 eV, hole barrier 1.67 eV, dipole +0.04 eV and work of separation 2.29 J/m², with a bare ionisation energy of 6.22 eV for AgGaS₂ and Si–S nearest across (its joined cell's furthest atom, of Ag, moved 1.26 Å; less sure, for a rearranged joined cell and the start of a reaction or of mixing)", "in the same DFT with AgGaS₂ ending in Ag, S at 0.6 Å, Ag at 1.3 Å, S at 2.1 Å and Nb₃Si₂ ending in Nb₂Si₂, Si at 1.2 Å, Nb at 1.6 Å, Nb₂ at 2.4 Å, which ranks 1.15 J/m² behind: electron barrier 0.54 eV, hole barrier 1.73 eV, dipole +0.01 eV and work of separation 1.31 J/m², with a bare ionisation energy of 6.22 eV for AgGaS₂, a bare work function of 4.49 eV for Nb₃Si₂ and Si–S nearest across (its joined cell's furthest atom, of Ag, moved 0.91 Å; less sure, for the start of a reaction or of mixing)"], "bonding": "shortest distance across 2.16 Å (Si–S, the film's atom first); contacts within 1.17 times their covalent radii and 0.7 Å of both atoms' shortest: Si–S 2.0 per nm² at 2.16–2.31 Å, Si–Ga 1.0 per nm² at 2.38 Å, Nb–S 10.8 per nm² at 2.40–2.79 Å, Nb–Ga 5.9 per nm² at 2.65–3.19 Å", "structure": {"cell_A": [[8.602, 5.9, 0.0], [-8.602, 5.9, 0.0], [0.0, 0.0, 51.2]], "symbols": "Ag S Ag S Ga S Ga S Ag S Ag S Ga S Ga S Ag S Ag S Ga S Ga S Ag S Ag S Ga S Ga S Ag S Ag S Ga S Ga S Ag S Ag S Ga S Ga S Ag S Ag S Ga S Ga S Ag S Ag S Ga S Ga S Ag S Ag S Ga S Ga S Ag S Ag S Ga S Ga S Ag S Ag S Ga S Ga S Ag S Ag S Ga S Ga S Ag S Ag S Ga S Ga S Ag S Ag S Ga S Ga S Ag S Ag S Ga S Ga S Nb Nb Si Si Si Nb Nb Nb Nb Si Nb Nb Si Si Si Nb Nb Nb Nb Si Nb Nb Si Si Si Nb Nb Nb Nb Si Nb Nb Si Si Si Nb Nb Nb Nb Si Nb Nb Si Si Si Nb Nb Nb Nb Si Nb Nb Si Si Si Nb Nb Nb Nb Si Nb Nb Si Si Si Nb Nb Nb Nb Si Nb Nb Si Si Si Nb Nb Nb Nb Si Nb Nb Si Si Si Nb Nb Nb Nb Si", "substrate_atoms": 120, "positions_from_the_learned_potential_A": [[-0.18, 10.18, 7.11], [-4.86, 5.69, 6.65], [2.59, 7.01, 7.9], [1.55, 9.27, 8.43], [-5.65, 5.21, 8.69], [-1.19, 6.99, 9.42], [-0.0, 8.84, 10.07], [-4.31, 4.65, 10.49], [2.89, 6.56, 11.29], [1.22, 8.38, 11.93], [-5.73, 4.3, 12.56], [-1.43, 6.23, 13.38], [-0.0, 7.95, 13.81], [-4.08, 3.87, 14.44], [-0.0, 11.59, 15.07], [1.43, 7.41, 15.5], [2.87, 9.34, 16.32], [-7.39, 5.26, 16.94], [-0.0, 7.09, 17.57], [-4.3, 3.12, 18.39], [-0.0, 10.73, 18.82], [1.65, 6.66, 19.45], [2.87, 8.48, 20.08], [1.43, 10.2, 20.51], [-0.0, 6.23, 21.33], [-1.65, 8.05, 21.96], [-0.0, 9.87, 22.58], [1.43, 5.9, 23.4], [2.87, 7.62, 23.84], [1.65, 9.44, 24.46], [-5.73, 5.37, 25.09], [-1.43, 7.1, 25.53], [0.17, 8.89, 26.52], [-4.44, 5.11, 26.92], [3.64, 6.68, 28.32], [1.78, 8.47, 28.5], [-5.61, 4.46, 28.7], [-1.3, 6.42, 29.54], [1.13, 8.31, 30.74], [-3.81, 4.04, 30.12], [2.69, 4.28, 7.11], [6.6, 5.69, 6.65], [-3.15, 7.01, 7.9], [4.42, 3.37, 8.43], [5.82, 5.21, 8.69], [-6.92, 6.99, 9.42], [2.86, 2.94, 10.07], [-1.44, 10.55, 10.49], [-2.85, 6.56, 11.29], [-4.52, 8.38, 11.93], [5.73, 4.3, 12.56], [-7.17, 6.23, 13.38], [2.87, 2.05, 13.81], [-1.22, 9.77, 14.44], [2.87, 5.69, 15.07], [-4.3, 7.41, 15.5], [-2.87, 9.34, 16.32], [4.08, 5.26, 16.94], [-5.73, 7.09, 17.57], [-1.43, 9.02, 18.39], [2.87, 4.83, 18.82], [-4.08, 6.66, 19.45], [-2.87, 8.48, 20.08], [4.3, 4.3, 20.51], [-5.73, 6.23, 21.33], [1.22, 2.15, 21.96], [2.87, 3.97, 22.58], [-4.3, 5.9, 23.4], [-2.87, 7.62, 23.84], [4.52, 3.54, 24.46], [5.73, 5.37, 25.09], [1.39, 1.14, 25.56], [2.59, 3.26, 26.11], [-1.67, 10.63, 26.97], [-2.84, 7.07, 27.66], [3.97, 2.83, 28.24], [5.33, 4.74, 28.66], [-6.99, 6.09, 29.61], [-5.37, 7.96, 30.22], [-2.37, 9.62, 30.77], [-3.05, 4.28, 7.11], [0.87, 5.69, 6.65], [-0.28, 1.11, 7.9], [-1.32, 3.37, 8.43], [0.08, 5.21, 8.69], [4.55, 6.99, 9.42], [-2.87, 2.94, 10.07], [1.43, 4.65, 10.49], [0.02, 0.66, 11.29], [-1.65, 2.48, 11.93], [-0.0, 4.3, 12.56], [4.3, 6.23, 13.38], [-2.87, 2.05, 13.81], [1.65, 3.87, 14.44], [-2.87, 5.69, 15.07], [-1.43, 1.51, 15.5], [-0.0, 3.44, 16.32], [-1.65, 5.26, 16.94], [5.73, 7.09, 17.57], [1.43, 3.12, 18.39], [-2.87, 4.83, 18.82], [7.39, 6.66, 19.45], [-0.0, 2.58, 20.08], [-1.43, 4.3, 20.51], [5.73, 6.23, 21.33], [4.08, 8.05, 21.96], [-2.87, 3.97, 22.58], [7.17, 5.9, 23.4], [-0.0, 1.72, 23.84], [-1.22, 3.54, 24.46], [-0.0, 5.37, 25.09], [4.17, 6.94, 25.61], [-3.18, 3.13, 26.02], [1.22, 5.18, 27.02], [0.0, 0.59, 27.67], [-1.4, 2.7, 27.82], [-0.4, 4.62, 28.5], [3.44, 5.55, 30.93], [5.86, 7.6, 29.35], [0.38, 3.89, 30.57], [-4.44, 6.54, 44.16], [-2.36, 9.4, 44.16], [-6.97, 5.99, 44.55], [0.18, 9.95, 44.55], [3.77, 3.05, 43.37], [2.34, 9.94, 42.86], [5.2, 5.02, 42.1], [-6.26, 6.99, 42.1], [-3.4, 7.97, 41.33], [0.9, 10.92, 40.94], [1.35, 8.58, 39.74], [-5.28, 5.4, 39.74], [4.5, 4.03, 39.74], [-5.56, 7.98, 39.74], [0.9, 10.92, 38.54], [-3.4, 7.97, 38.11], [-6.27, 6.99, 37.37], [5.2, 5.02, 37.37], [2.32, 9.94, 36.65], [3.77, 3.05, 36.23], [-4.37, 6.61, 35.06], [-2.42, 9.31, 35.06], [-6.97, 6.03, 35.03], [0.16, 9.93, 34.97], [3.81, 3.05, 33.88], [2.36, 10.0, 33.47], [5.18, 5.03, 32.6], [-6.21, 6.95, 32.68], [-3.45, 7.84, 32.11], [0.88, 10.93, 31.51], [-1.57, 4.57, 44.16], [0.51, 7.43, 44.16], [-4.11, 4.02, 44.55], [3.05, 7.99, 44.55], [-1.96, 6.99, 43.37], [5.2, 7.97, 42.86], [-0.53, 8.95, 42.1], [-3.4, 5.02, 42.1], [-0.53, 6.0, 41.33], [3.77, 8.95, 40.94], [4.22, 6.61, 39.74], [-2.42, 3.43, 39.74], [-1.23, 7.96, 39.74], [-2.7, 6.01, 39.74], [3.77, 8.95, 38.54], [-0.53, 6.0, 38.11], [-3.4, 5.02, 37.37], [-0.53, 8.95, 37.37], [5.2, 7.97, 36.66], [-1.96, 6.99, 36.2], [-1.51, 4.64, 35.05], [0.44, 7.36, 35.03], [-4.1, 4.07, 35.03], [3.02, 7.96, 35.01], [-1.9, 6.95, 33.79], [5.23, 8.0, 33.54], [-0.62, 9.05, 32.54], [-3.39, 4.97, 32.6], [-0.52, 5.94, 31.86], [3.73, 8.83, 31.63], [1.3, 2.61, 44.16], [3.38, 5.47, 44.16], [-1.24, 2.05, 44.55], [5.91, 6.02, 44.55], [0.9, 5.02, 43.37], [8.07, 6.01, 42.86], [2.34, 6.98, 42.1], [-0.53, 3.06, 42.1], [2.34, 4.04, 41.33], [6.64, 6.99, 40.94], [-1.51, 10.54, 39.74], [0.45, 1.46, 39.74], [1.64, 6.0, 39.74], [0.17, 4.05, 39.74], [6.64, 6.99, 38.54], [2.34, 4.04, 38.11], [-0.53, 3.05, 37.37], [2.34, 6.99, 37.37], [8.07, 5.99, 36.65], [0.9, 5.03, 36.22], [1.37, 2.68, 35.07], [3.31, 5.38, 35.07], [-1.21, 2.08, 35.05], [5.91, 5.98, 35.01], [0.86, 5.03, 33.84], [8.11, 6.06, 33.42], [2.35, 6.91, 32.63], [-0.59, 3.05, 32.67], [2.22, 3.88, 32.14], [6.59, 7.04, 31.55]], "relaxed_positions_A": [[-0.18, 10.18, 7.11], [-4.86, 5.69, 6.65], [2.59, 7.01, 7.9], [1.55, 9.27, 8.43], [-5.65, 5.21, 8.69], [-1.19, 6.99, 9.42], [-0.0, 8.84, 10.07], [-4.31, 4.65, 10.49], [2.89, 6.56, 11.29], [1.22, 8.38, 11.93], [-5.73, 4.3, 12.56], [-1.43, 6.23, 13.38], [0.0, 7.95, 13.81], [-4.08, 3.87, 14.44], [0.0, 11.59, 15.07], [1.43, 7.41, 15.5], [2.87, 9.34, 16.32], [-7.39, 5.26, 16.94], [0.0, 7.09, 17.57], [-4.3, 3.12, 18.39], [0.0, 10.73, 18.82], [1.65, 6.66, 19.45], [2.87, 8.48, 20.08], [1.43, 10.2, 20.51], [0.0, 6.23, 21.33], [-1.65, 8.05, 21.96], [0.0, 9.87, 22.58], [1.43, 5.9, 23.4], [2.87, 7.62, 23.84], [1.65, 9.44, 24.46], [-5.73, 5.37, 25.09], [-1.43, 7.1, 25.53], [0.19, 8.9, 26.53], [-4.43, 5.13, 26.91], [3.67, 6.66, 28.3], [1.79, 8.45, 28.47], [-5.6, 4.44, 28.69], [-1.29, 6.39, 29.54], [1.14, 8.31, 30.72], [-3.81, 3.95, 30.1], [2.69, 4.28, 7.11], [6.6, 5.69, 6.65], [-3.15, 7.01, 7.9], [4.42, 3.37, 8.43], [5.82, 5.21, 8.69], [-6.92, 6.99, 9.42], [2.86, 2.94, 10.07], [-1.44, 10.55, 10.49], [-2.85, 6.56, 11.29], [-4.52, 8.38, 11.93], [5.73, 4.3, 12.56], [-7.17, 6.23, 13.38], [2.87, 2.05, 13.81], [-1.22, 9.77, 14.44], [2.87, 5.69, 15.07], [-4.3, 7.41, 15.5], [-2.87, 9.34, 16.32], [4.08, 5.26, 16.94], [-5.73, 7.09, 17.57], [-1.43, 9.02, 18.39], [2.87, 4.83, 18.82], [-4.08, 6.66, 19.45], [-2.87, 8.48, 20.08], [4.3, 4.3, 20.51], [-5.73, 6.23, 21.33], [1.22, 2.15, 21.96], [2.87, 3.97, 22.58], [-4.3, 5.9, 23.4], [-2.87, 7.62, 23.84], [4.52, 3.54, 24.46], [5.73, 5.37, 25.09], [1.4, 1.15, 25.54], [2.6, 3.27, 26.13], [-1.68, 10.61, 26.96], [-2.82, 7.12, 27.67], [3.98, 2.86, 28.25], [5.36, 4.72, 28.71], [-6.99, 6.08, 29.58], [-5.27, 7.82, 30.22], [-2.34, 9.63, 30.77], [-3.05, 4.28, 7.11], [0.87, 5.69, 6.65], [-0.28, 1.11, 7.9], [-1.32, 3.37, 8.43], [0.08, 5.21, 8.69], [4.55, 6.99, 9.42], [-2.87, 2.94, 10.07], [1.43, 4.65, 10.49], [0.02, 0.66, 11.29], [-1.65, 2.48, 11.93], [0.0, 4.3, 12.56], [4.3, 6.23, 13.38], [-2.87, 2.05, 13.81], [1.65, 3.87, 14.44], [-2.87, 5.69, 15.07], [-1.43, 1.51, 15.5], [0.0, 3.44, 16.32], [-1.65, 5.26, 16.94], [5.73, 7.09, 17.57], [1.43, 3.12, 18.39], [-2.87, 4.83, 18.82], [7.39, 6.66, 19.45], [0.0, 2.58, 20.08], [-1.43, 4.3, 20.51], [5.73, 6.23, 21.33], [4.08, 8.05, 21.96], [-2.87, 3.97, 22.58], [7.17, 5.9, 23.4], [0.0, 1.72, 23.84], [-1.22, 3.54, 24.46], [0.0, 5.37, 25.09], [4.18, 6.95, 25.6], [-3.17, 3.14, 26.06], [1.21, 5.18, 27.02], [0.03, 0.54, 27.6], [-1.38, 2.66, 27.82], [-0.39, 4.59, 28.52], [3.42, 5.57, 30.9], [5.92, 7.54, 29.37], [0.38, 3.86, 30.6], [-4.44, 6.55, 44.23], [-2.36, 9.41, 44.23], [-6.98, 6.0, 44.62], [0.17, 9.96, 44.61], [3.77, 3.06, 43.44], [2.33, 9.95, 42.93], [5.2, 5.03, 42.17], [-6.27, 7.0, 42.17], [-3.4, 7.98, 41.39], [0.9, 10.93, 41.01], [1.35, 8.59, 39.81], [-5.29, 5.41, 39.81], [4.5, 4.04, 39.81], [-5.57, 7.99, 39.81], [0.9, 10.93, 38.61], [-3.4, 7.98, 38.18], [-6.27, 7.0, 37.44], [5.2, 5.03, 37.44], [2.32, 9.95, 36.7], [3.77, 3.06, 36.28], [-4.38, 6.62, 35.1], [-2.41, 9.33, 35.09], [-6.97, 6.04, 35.1], [0.16, 9.93, 35.03], [3.79, 3.08, 33.91], [2.35, 10.0, 33.52], [5.16, 5.04, 32.61], [-6.21, 6.98, 32.73], [-3.44, 7.88, 32.16], [0.92, 10.98, 31.54], [-1.57, 4.58, 44.23], [0.5, 7.44, 44.23], [-4.11, 4.03, 44.62], [3.04, 8.0, 44.61], [-1.97, 7.0, 43.44], [5.2, 7.98, 42.93], [-0.54, 8.96, 42.17], [-3.4, 5.03, 42.17], [-0.53, 6.01, 41.39], [3.76, 8.96, 41.01], [4.22, 6.62, 39.81], [-2.42, 3.44, 39.81], [-1.24, 7.97, 39.81], [-2.7, 6.02, 39.81], [3.76, 8.96, 38.61], [-0.54, 6.01, 38.18], [-3.4, 5.03, 37.44], [-0.54, 8.96, 37.44], [5.19, 7.97, 36.71], [-1.97, 7.0, 36.25], [-1.53, 4.66, 35.11], [0.45, 7.38, 35.1], [-4.1, 4.08, 35.07], [3.01, 7.98, 35.07], [-1.88, 6.97, 33.82], [5.22, 8.0, 33.58], [-0.61, 9.08, 32.55], [-3.38, 5.01, 32.63], [-0.58, 5.89, 31.89], [3.73, 8.84, 31.69], [1.29, 2.62, 44.23], [3.37, 5.48, 44.23], [-1.24, 2.06, 44.62], [5.91, 6.03, 44.61], [0.9, 5.03, 43.44], [8.07, 6.02, 42.93], [2.33, 6.99, 42.17], [-0.53, 3.07, 42.17], [2.33, 4.05, 41.39], [6.63, 7.0, 41.01], [-1.52, 10.55, 39.81], [0.45, 1.47, 39.81], [1.63, 6.01, 39.81], [0.17, 4.06, 39.81], [6.63, 7.0, 38.61], [2.33, 4.05, 38.18], [-0.54, 3.06, 37.44], [2.33, 7.0, 37.44], [8.05, 5.99, 36.7], [0.89, 5.04, 36.28], [1.36, 2.69, 35.12], [3.3, 5.41, 35.12], [-1.22, 2.09, 35.1], [5.9, 5.98, 35.06], [0.85, 5.04, 33.89], [8.11, 6.06, 33.49], [2.34, 6.92, 32.66], [-0.6, 3.05, 32.69], [2.2, 3.9, 32.16], [6.57, 7.03, 31.6]], "largest_force_eV_per_A": 0.056}, "notes_on_the_results": {"warnings": ["The joined cell has rearranged, moving an atom of S in AgGaS₂ by 2.0 Å, and another search could end elsewhere.", "The crystals have begun to react or mix, and the values include that. These atoms have lost at least half of their shortest bonds to their own crystal, and are bonded to the other: 1 Ga of AgGaS₂ (from S to Nb) and 3 S of AgGaS₂ (from Ga to Nb)."]}, "run_times": ["structure search with the learned potential PET-MAD and D3 (210 atoms): 864 s on 16 vCPUs (AMD EPYC).", "r²SCAN+rVV10 potentials and edges of a bulk crystal in our DFT code (8 atoms): 6 s on 16 vCPUs (AMD EPYC).", "HSE06 band edges of a bulk crystal in our DFT code (8 atoms): 11 s on 16 vCPUs (AMD EPYC).", "r²SCAN+rVV10 relaxation of a slab in our DFT code, 7 runs (90 to 210 atoms): 90 to 1,285 s each on 16 vCPUs (Intel Xeon).", "r²SCAN+rVV10 single point of a slab in our DFT code, 3 runs (210 atoms): 535 to 951 s each on 60 vCPUs (AMD EPYC, Intel Xeon).", "r²SCAN+rVV10 single point of a slab in our DFT code, 4 runs (90 to 120 atoms): 91 to 453 s each on 16 vCPUs (Intel Xeon)."]}